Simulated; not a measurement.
{"formula": "Sn2SiS4", "space_group": "P2_1/c", "property": "Bader charges", "method": {"name": "r²SCAN+rVV10, with Bader's analysis of the density", "program": "our DFT code", "known_error": "In our tests on over 100 crystals, our DFT code's and VASP's mean charges of an element differed by 0.01 e in the median, and by about 0.3 e at most, in perchlorates, where our DFT code's match a calculation with all the electrons."}, "notes": ["A Bader charge is not an oxidation state: in a salt it's usually smaller, and in an alloy it also counts how the atoms share the space.", "Our own script averages the atoms' charges, and gives any maximum of the density on a bond between two like atoms of a non-metal or metalloid to those atoms.", "The values leave out spin–orbit coupling.", "The remaining notes are on the crystal's structure and ground state.", "A crystal with this formula and space group has been made, but this one began from another, predicted structure, and needn't have the same arrangement of atoms.", "The gap in r²SCAN+rVV10 is typically 20 to 30% too narrow, by our tests."], "structure": {"cell": {"a": 8.564, "b": 6.791, "c": 12.802, "beta": 108.9}, "sites": [["Sn", "4e", 0.0582, 0.1588, 0.3745], ["Sn", "4e", 0.4268, 0.6741, 0.1251], ["Si", "4e", 0.2177, 0.2237, 0.6576], ["S", "4e", 0.0416, 0.7198, 0.9281], ["S", "4e", 0.2812, 0.0185, 0.2552], ["S", "4e", 0.2857, 0.5235, 0.2627], ["S", "4e", 0.3498, 0.1984, 0.5421]], "relaxed_in": "r²SCAN+rVV10", "starting_structure": "a guess, made by putting other elements into another crystal's structure, and relaxing or resizing it with learned potentials"}, "values": {"mean_charges_e": {"Sn": 1.1, "Si": 2.69, "S": -1.22}, "mean_basin_volumes_Å3": {"Sn": 25.4, "Si": 5.5, "S": 30.0}}, "ground_state": {"method": "r²SCAN+rVV10", "program": "our DFT code", "energy_above_hull_meV_per_atom": 4, "magnetic_order": "none"}, "run_times": {"this_property": ["Our DFT code, r²SCAN+rVV10 single point with Bader charges (28 atoms, 60 k-points): 29 s on 16 vCPUs (AMD EPYC)."]}}